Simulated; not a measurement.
{"property": "nucleation of a metal on a surface: a small cluster, flat against heaped", "metal": "Mo", "atoms": 5, "substrate": "bare cubic TaN(100), distorted", "series": ["Mo clusters on bare cubic TaN(100), distorted, by the number of atoms", "Clusters of 5 atoms on bare cubic TaN(100), distorted, by the metal", "Clusters of 5 Mo atoms, by the substrate"], "slab": "The slab was cut from the bulk crystal, with 3 atomic layers. The lowest is held at the bulk's places. Its cell has 96 atoms. Real cubic TaN has vacancies. This perfect, thin slab distorts, which in r²SCAN+rVV10 lifts one top N in four and lowers the energy by about 0.17 eV for each top Ta. That pattern is this cell's, not a measured one, and another functional or an adsorbate can change it. ", "method": "Plane-wave PAW DFT, with a dipole correction, a 3×3 k-mesh and 0.15 eV of Gaussian smearing, from which the energies are extrapolated to none. PBEsol (cutoff 510 eV) chose the structures. r²SCAN+rVV10 (510 eV) and RPBE (510 eV) relaxed those again wherever they give a value, with no wider search. All are on r²SCAN+rVV10's lattice. In the DFT code each final energy had a search for lower electronic states with collinear spins, which doesn't try every magnetic order. There is no spin–orbit, zero-point or thermal term, and no vibrations were calculated. The free atom is in each method's lowest state, which needn't be the real atom's.", "search": "The learned potentials PET-MAD-S v1.6.0 and PET-OMat-S v1.0.0 (with D3) and a third one relaxed 470 random, grown and altered starts, and any that split or came within 4.3 Å of its periodic image was dropped. PBEsol at 450 eV on a 2×2 k-mesh shifted off Γ began to relax 29 of their low structures, and went on with 9, of which 3 had the full settings. A potential also chose some of the relaxations' steps, but every structure here ends on DFT's own forces (at most 0.06 eV/Å, or 0.08 in the other relaxed methods).", "definitions": "A cluster is heaped if an atom sits on top of others, or stands over 1.2 Å above one and clearly further from the slab, so an upright one counts. Any other is called flat, and can be tilted, puckered or even three-dimensional. Either may be a saddle. One under which a bond of the slab has parted counts apart, as reacted. Reactions, alloying and defects weren't searched for. But for their difference, the energies are of the lower of flat and heaped, and a positive binding is a gain.", "known_errors": "This method missed our own marks against measurements. In r²SCAN+rVV10, dimers' binding on metals had a median error of 47% (0.09 eV; always guessing the measured median gives 34%), too strong in 6 of 14, with the right sign in 10 of 11 changes over 0.1 eV. Lone atoms' binding, nearly all on metals, had a median error of 26% (0.53 eV; always guessing the measured median gives 15%), too strong in 21 of 26, with the right sign in 48 of 62 changes over 0.1 eV. Whether the flat cluster of six is the lower gave the observed wetting in 50 of 59 pairs, and wrongly said 'wets' in 9 and 'does not wet' in 0, while guessing that metals alone are wetted gets 50. No nitride, silica or passivated face was among these. A search of twice the effort from another seed, on 25 random pairs of this sort, ended over 0.1 eV lower for 8 of 129 structures and as much higher for 1 (by at most 1.2 eV, or 11% of that one's binding against free atoms). It found 6 forms that the first hadn't, and missed 3. With a denser mesh (and a metal one layer thicker) or a wider sheet, the binding per atom of 12 clusters of four against free atoms moved by at most 0.09 eV (2%). Heaped less flat moved by at most 0.11 eV (10% of its mean size), but for one case whose new search missed the lowest heap, by 2.0 eV.", "doubts": ["Some of these results are doubtful; see the notes after them."], "energies_eV": {"heaped less flat, for the whole cluster (positive if flat is lower)": {"PBEsol": -0.28, "r²SCAN+rVV10": -0.05, "RPBE": -0.39}, "binding per atom, against lone adatoms": {"PBEsol": 1.57, "r²SCAN+rVV10": 1.43, "RPBE": 1.44}, "binding of the last atom, against a lone adatom": {"PBEsol": 1.71, "r²SCAN+rVV10": 1.54, "RPBE": 1.76}, "energy per atom over the bulk metal": {"PBEsol": 1.65, "r²SCAN+rVV10": 1.73, "RPBE": 1.6}, "binding per atom, against free atoms": {"PBEsol": 5.46, "r²SCAN+rVV10": 4.26, "RPBE": 4.05}, "binding against two clusters, of 3 and 2 atoms": {"PBEsol": 2.57, "r²SCAN+rVV10": 2.58, "RPBE": 2.72}}, "agreement_on_the_sign": {"heaped less flat, for the whole cluster (positive if flat is lower)": "too close to tell, as a value is within 0.05 eV of zero", "binding per atom, against lone adatoms": "all 3 methods agree"}, "reacted_over_the_lowest_intact_in_PBEsol_eV": -0.32, "structures_in_PBEsol": {"surface_cell_ang": [[12.41, 0.0], [0.0, 12.41]], "flat": {"shape": "planar", "raised_atoms": 0, "distances_between_neighbours_ang": [2.4, 2.47, 2.48, 2.62, 2.68, 3.26], "each_atom's_nearest_in_the_slab_ang": ["N 2.05", "N 2.03", "N 1.98", "N 2.04", "N 2.03"], "heights_over_the_clean_slab's_highest_atom_but_H_ang": [1.67, 1.62, 1.54, 1.66, 1.59], "largest_move_of_a_slab_atom_but_H_ang": 0.37, "bader_charge_e": 0.41, "atoms'_Hirshfeld_moments_muB": [0.0, 0.0, 0.0, 0.0, 0.0], "moment_of_the_cell_muB": 0.0, "work_function_eV": 3.84, "binding_within_the_cluster_lifted_off_and_frozen_eV": 11.69, "binding_of_that_frozen_cluster_to_the_slab_eV": 15.36, "distance_to_its_periodic_image_ang": 7.1, "atoms_from_its_middle_ang": ["Mo -2.04 0.80 0.06", "Mo -2.16 -1.60 0.00", "Mo 0.64 0.99 -0.07", "Mo 0.32 -1.46 0.04", "Mo 3.24 1.28 -0.03"], "nearest_slab_atoms_ang": ["N 0.69 1.20 -2.05", "N 3.81 1.22 -1.97", "N -2.46 -1.91 -1.98", "N 0.69 -1.86 -1.92", "N -2.44 1.26 -1.90", "Ta 2.24 2.86 -1.78", "Ta 2.38 -0.45 -1.78", "Ta -0.89 -0.30 -2.04", "Ta -4.10 -0.29 -1.88", "Ta -0.81 -3.52 -1.90", "Ta -0.85 2.90 -1.95", "Ta 5.38 2.84 -1.96", "Ta -4.07 -3.51 -1.96", "Ta 5.39 -0.38 -1.99", "Ta 2.17 -3.50 -1.94"]}, "heaped": {"shape": "three-dimensional", "raised_atoms": 1, "distances_between_neighbours_ang": [2.44, 2.45, 2.46, 2.47, 2.62, 2.65, 2.65, 2.66], "each_atom's_nearest_in_the_slab_ang": ["N 2.04", "N 2.04", "N 2.04", "N 2.04", "Ta 3.59"], "heights_over_the_clean_slab's_highest_atom_but_H_ang": [1.64, 1.64, 1.63, 1.65, 3.23], "largest_move_of_a_slab_atom_but_H_ang": 0.37, "bader_charge_e": 0.5, "atoms'_Hirshfeld_moments_muB": [0.0, 0.0, 0.0, 0.0, 0.0], "moment_of_the_cell_muB": 0.0, "work_function_eV": 3.79, "binding_within_the_cluster_lifted_off_and_frozen_eV": 14.71, "binding_of_that_frozen_cluster_to_the_slab_eV": 12.61, "distance_to_its_periodic_image_ang": 9.7, "atoms_from_its_middle_ang": ["Mo -1.30 1.33 -0.31", "Mo 1.33 -1.32 -0.32", "Mo -1.33 -1.32 -0.33", "Mo 1.32 1.33 -0.31", "Mo -0.01 -0.03 1.27"], "nearest_slab_atoms_ang": ["N 1.54 1.56 -2.32", "N -1.59 -1.56 -2.34", "N -1.53 1.58 -2.33", "N 1.61 -1.54 -2.33", "Ta 0.01 -0.02 -2.32", "Ta 0.04 -3.18 -2.20", "Ta 3.24 0.06 -2.22", "Ta -3.23 0.07 -2.23", "Ta 0.03 3.25 -2.24", "Ta 3.13 3.07 -2.28", "Ta -3.16 3.07 -2.28", "Ta 3.13 -3.15 -2.30", "Ta -3.16 -3.16 -2.30"]}, "reacted": {"shape": "planar", "distances_between_neighbours_ang": [2.43, 2.44, 2.46, 2.53, 2.58, 3.2, 3.21], "each_atom's_nearest_in_the_slab_ang": ["N 1.95", "N 2.05", "N 2.05", "N 1.96", "N 2.00"], "heights_over_the_clean_slab's_highest_atom_but_H_ang": [1.8, 1.62, 1.66, 1.86, 1.59], "slab_bonds_parted": {"N–Ta": 4}, "largest_move_of_a_slab_atom_but_H_ang": 1.25, "bader_charge_e": 0.58, "atoms'_Hirshfeld_moments_muB": [0.0, 0.0, 0.0, 0.0, 0.0], "moment_of_the_cell_muB": 0.0, "work_function_eV": 3.93, "distance_to_its_periodic_image_ang": 7.4, "atoms_from_its_middle_ang": ["Mo 2.98 0.57 0.09", "Mo 0.48 0.92 -0.09", "Mo 0.54 -1.50 -0.04", "Mo -1.90 -1.20 0.16", "Mo -2.09 1.21 -0.12"], "nearest_slab_atoms_ang": ["N 4.39 1.60 -0.76", "N -3.10 -2.44 -0.77", "N -2.46 1.17 -2.08", "N 0.72 1.26 -2.09", "N 0.58 -2.08 -2.01", "Ta 2.22 -0.56 -2.05", "Ta 2.57 2.41 -1.77", "Ta -0.86 -0.34 -2.15", "Ta -0.92 2.93 -1.99", "Ta -3.87 -0.61 -1.87", "Ta -1.29 -3.25 -1.82", "Ta 5.17 -0.20 -1.95", "Ta -4.01 2.75 -2.06", "N 3.77 -2.02 -1.94"]}}, "lone_adatom": {"binding_against_the_free_atom_eV": {"PBEsol": 3.9, "r²SCAN+rVV10": 2.83, "RPBE": 2.61}, "in_PBEsol": {"each_atom's_nearest_in_the_slab_ang": ["N 1.95"], "heights_over_the_clean_slab's_highest_atom_but_H_ang": [1.45], "largest_move_of_a_slab_atom_but_H_ang": 0.28, "bader_charge_e": -0.07, "atoms'_Hirshfeld_moments_muB": [0.0], "moment_of_the_cell_muB": 0.0, "work_function_eV": 3.32}}, "free_atom's_unpaired_electrons": {"PBEsol": 6.0, "r²SCAN+rVV10": 6.0, "RPBE": 6.0}, "bulk_metal_cohesive_energy_eV": {"PBEsol": 7.12, "r²SCAN+rVV10": 5.99, "RPBE": 5.65}, "clean_slab_in_PBEsol": {"work_function_eV": 3.39}, "other_runs": "Those of the lone adatom, the clean slab and the other references are in this pair's record of two atoms, and each smaller cluster's in its own.", "notes_on_the_results": {"doubts": ["With 1, 2, 3, 4 and 5 Mo a reacted structure lies lower in PBEsol, so the intact ones that the energies use are only metastable.", "The program questioned the state or energy of the flat cluster of 4 in r²SCAN+rVV10 (unconfirmed_state) and the flat cluster in r²SCAN+rVV10 (unconfirmed_state).", "The clean slab is magnetic in r²SCAN+rVV10, which may be an artefact, and the energies there include whatever of that magnetism the metal quenches."]}, "run_times": ["relaxations with a learned potential, and not DFT, 5 runs (101 atoms): 1 to 24 s each on one shared H100.", "search for a cluster's structures on the learned potential PET-MAD-S v1.6.0 (101 atoms): 821 s on 8 vCPUs (AMD EPYC).", "search for a cluster's structures on the learned potential PET-OMat-S v1.0.0 (101 atoms): 466 s on 8 vCPUs (AMD EPYC).", "PBEsol points of a first look at a cluster, in the DFT code, 11 runs (101 atoms): 237 to 319 s each on 16 vCPUs (AMD EPYC).", "PBEsol points of a first look at a cluster (first steps chosen on PET-MAD-S v1.6.0, corrected to them), in the DFT code, 8 runs (101 atoms): 268 to 720 s each on 16 vCPUs (AMD EPYC, Intel Xeon).", "PBEsol points of a first look at a cluster (first steps chosen on PET-OMat-S v1.0.0, corrected to them), in the DFT code, 10 runs (101 atoms): 251 to 1,338 s each on 16 vCPUs (AMD EPYC, Intel Xeon).", "PBEsol points that relax a cluster, in the DFT code, 2 runs (101 atoms): 245 to 310 s each on 8 vCPUs (AMD EPYC).", "PBEsol points that relax a cluster (first steps chosen on PET-OMat-S v1.0.0, corrected to them), in the DFT code, 6 runs (101 atoms): 222 to 868 s each on 8 vCPUs (AMD EPYC).", "PBEsol points that relax a cluster (first steps chosen on PET-MAD-S v1.6.0, corrected to them), in the DFT code (101 atoms): 658 s on 8 vCPUs (AMD EPYC).", "PBEsol points that relax a cluster, with the search for lower states, in the DFT code, 2 runs (101 atoms): 622 to 781 s each on 32 vCPUs (AMD EPYC).", "PBEsol points that relax a cluster, with the search for lower states (first steps chosen on PET-OMat-S v1.0.0, corrected to them), in the DFT code (101 atoms): 1,009 s on 32 vCPUs (AMD EPYC).", "r²SCAN+rVV10 points that relax a cluster, with the search for lower states, in the DFT code, 2 runs (101 atoms): 4,937 to 7,165 s each on 32 vCPUs (AMD EPYC).", "RPBE points that relax a cluster, with the search for lower states, in the DFT code (101 atoms): 1,030 s on 32 vCPUs (AMD EPYC).", "PBEsol single points of a cluster lifted off its slab, with the search for lower states, in the DFT code, 2 runs (5 atoms): 62 to 80 s each on 8 vCPUs (AMD EPYC).", "r²SCAN+rVV10 points that relax a cluster, with the search for lower states (first steps chosen on PET-OMat-S v1.0.0, corrected to them), in the DFT code (101 atoms): 5,749 s on 32 vCPUs (AMD EPYC).", "RPBE points that relax a cluster, with the search for lower states (first steps chosen on PET-OMat-S v1.0.0, corrected to them), in the DFT code (101 atoms): 2,156 s on 32 vCPUs (AMD EPYC)."]}